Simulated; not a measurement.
{"reaction": "IrCl3 + CH4 → IrH(CH3)Cl3", "what": "Oxidative addition in the gas: the metal inserts into the C–H bond of CH4.", "about": "One reaction of two uncharged molecules in the gas. The first is a precursor for atomic layer or chemical vapour deposition, a fragment of one or the product of its earlier exchanges, and the other a co-reactant, etchant, by-product or radical that it may meet. Such reactions run where doses overlap, and are only analogues of those on a surface. The reaction was listed by rule, so the same pair may react faster in another way, and its molecules may never have been made. Each is taken as a monomer, though some, such as BH3 and many of Al's, dimerise. Formulas show which atoms are joined, and no multiple bonds.", "method": {"program": "PySCF 2.15.1, in Gaussian basis sets with density fitting. Elements beyond Kr have scalar-relativistic core potentials, and lighter ones no relativity.", "search": "The learned potential OrbMol-v2 searched each molecule's shapes, conformers and spins. It sought the path from random guesses with the bonds half made, and by drawing the free molecules together, and followed each saddle down on both sides. Isomers of one complex are taken to interconvert freely.", "structures": "The lowest few forms of each molecule and the lowest path's saddles were relaxed in ωB97X-D3(BJ), in def2-TZVP with def2-SVP on C and H. So were that path's intermediates, and the reactants' complex and the deepest one where the potential binds them by over 34 kJ/mol, in one whole spin. That functional also gave the harmonic vibrations (by finite differences), the dipoles, the Mayer bond orders and the Hirshfeld charges, whose free atoms are spherical, spin-restricted Hartree–Fock ones.", "energies": "Single points on those structures in def2-TZVPD, with no counterpoise correction. ωB97M-V is the main method, and each molecule has the spin that is lowest in it. Open shells are unrestricted, and so is a singlet saddle, pair's complex or molecule with a partly filled d shell, where ωB97X-D3(BJ) finds that lower. Those states were tested for stability only in that functional, from which the others start. The d⁰ molecules of Cr, Ru and Os were tested too, unless a doubt says otherwise, but are taken as open shells only where all four functionals prefer that by 8 kJ/mol or more, since exact exchange favours it. Other singlet molecules are restricted and untested. r²SCAN has no exact exchange, and usually puts barriers too low. Spin–orbit coupling is left out, but for the levels of free O, OH and halogen atoms, which are from separate first-order PBE0 runs in our DFT code.", "CCSD(T)": "On restricted Hartree–Fock orbitals with a frozen core, in def2-TZVPP, plus MP2's change on going to def2-QZVPP. It isn't extrapolated to a complete basis. Transition metals' outer s and p shells, and the d shells of Ga to Br and In to I, are correlated in these valence bases with no counterpoise correction, which overbinds their saddles and complexes (by up to 26 kJ/mol, or 39%, in a few tests in MP2).", "thermal_terms": "Ideal gases at 1 bar, of rigid rotors with unscaled harmonic vibrations, each in one conformer. The entropy of modes under about 100 cm⁻¹ is damped by Grimme's formula. All the methods share these terms.", "rates": "Transition-state theory from the free reactants over each saddle, with Eckart's tunnelling. That is in series with their meeting, as hard spheres 5 Å across, and with the products' parting, by detailed balance with such a meeting (or for a single product, with its falling apart at kT/h). They're forward rates, in the limit of high pressure, with any complex in a steady state. An error of 10 kJ/mol changes one eightfold at 300 °C. The shared entropies' error can be tenfold too, and isn't in the spread."}, "known_errors": ["Against measurements on small molecules, ωB97M-V missed three of our five marks. Its reaction enthalpies are off by 7 kJ/mol on average (8%) in 27 cases with no transition metal, which passed, and by 20 (24%) in 14 with one, which missed. Its 16 rates of abstraction are off threefold on average, which passed. Its 12 other rates are off twentyfold, and their changes between like cases by 106%, which missed. The worst are its only two of transition metals: Ti(NMe2)4 with NH3 is ten million times too slow, for no known reason, and Fe(CO)4 with H2, which changes spin, 20,000 times too fast. Its 20 activation energies are off by 7 kJ/mol (42%), which missed. In that order CCSD(T), which lacks that Ti case, is off by 6%, 16%, elevenfold, eightfold and 21%. Four more cases have no calculated rate. Nearly all the rates are of silanes and germanes, and none is of Mo, W, Ru, Rh or Ir, nor of an exchange between centres, a silylation, an addition to an oxo or a transfer of O.", "In 47 random cases with a rate, most of them small, a separate search from other random starts gave one over ten times higher in 1 (2%), by 300,000 times, and over ten times lower in 2.", "DFT refines only the potential's lowest saddle for a stage, unless that fails. "], "molecules": {"IrCl3": {"spin": "triplet", "other_spins_over_it_kJ_mol": {"singlet": {"ωB97M-V": 14.1, "PW6B95-D3(BJ)": 18.3, "PBE0-D3(BJ)": 24.4, "r²SCAN-D4": 32.8}}, "charges_e": ["Ir +0.28"], "dipole_D": 1.08, "symmetry_number": 2}, "CH4": {"spin": "singlet", "reacting_bonds": ["C–H 1.10 Å, order 1.00"], "dipole_D": 0.0, "symmetry_number": 12}, "IrH(CH3)Cl3": {"spin": "singlet", "other_spins_over_it_kJ_mol": {"triplet": {"ωB97M-V": 20.9, "PW6B95-D3(BJ)": 14.2, "PBE0-D3(BJ)": 8.5, "r²SCAN-D4": -0.3}}, "reacting_bonds": ["Ir–C 1.99 Å, order 1.02", "Ir–H 1.54 Å, order 0.91"], "charges_e": ["Ir +0.35"], "dipole_D": 2.58, "symmetry_number": 1}}, "the_parted_bond_in_the_product": "C–H 2.98 Å, order 0.00", "reaction_enthalpy_at_298_K_kJ_mol": {"ωB97M-V": 13.9, "PW6B95-D3(BJ)": 16.2, "PBE0-D3(BJ)": 6.5, "r²SCAN-D4": -2.1, "CCSD(T)": -2.7, "range": "18.9 kJ/mol, 228% of their mean size", "signs": "differ"}, "of_which_zero_point_kJ_mol": 1.3, "reaction_entropy_at_298_K_J_mol_K": -145.8, "ωB97M-V_reaction_free_energy_at_1_bar_kJ_mol": {"100 °C": 68.3, "200 °C": 82.6, "300 °C": 96.5, "400 °C": 110.1}, "paths": [{"whole_spin": "singlet", "tries": 192, "path": "The lowest found, which DFT didn't confirm whole, so it has no rate. A lower one may exist.", "stages": [{"no_saddle_in_DFT": "The potential has one between the reactants' complex and an intermediate with both the old and the new bonds. DFT converged one from it, but its descents didn't reach those minima.", "electronic_energy_of_the_potentials_saddle_over_the_free_reactants_kJ_mol": {"ωB97M-V": 41.4, "PW6B95-D3(BJ)": 49.2, "PBE0-D3(BJ)": 41.6, "r²SCAN-D4": 47.8, "range": "7.8 kJ/mol, 17% of their mean size", "signs": "agree"}}, {"no_saddle_in_DFT": "The potential has one between an intermediate with both the old and the new bonds and the product. DFT converged one from it, but its descents didn't reach those minima.", "electronic_energy_of_the_potentials_saddle_over_the_free_reactants_kJ_mol": {"ωB97M-V": 49.5, "PW6B95-D3(BJ)": 61.2, "PBE0-D3(BJ)": 52.3, "r²SCAN-D4": 56.6, "range": "11.7 kJ/mol, 21% of their mean size", "signs": "agree"}}]}, {"whole_spin": "triplet", "tries": 192, "path": "The lowest found. A lower one may exist.", "stages": [{"saddle_between": "an intermediate with both the old and the new bonds and the product, by descents in DFT", "imaginary_mode_cm-1": "714i", "enthalpy_over_the_free_reactants_at_298_K_kJ_mol": {"ωB97M-V": 32.6, "PBE0-D3(BJ)": 19.2, "r²SCAN-D4": 9.6, "CCSD(T)": 26.0, "range": "23.0 kJ/mol, 105% of their mean size", "signs": "agree"}, "of_which_zero_point_kJ_mol": -3.1, "entropy_at_298_K_J_mol_K": -141.3, "parting": ["C–H 1.69 Å, order 0.23"], "forming": ["Ir–C 2.12 Å, order 0.73", "Ir–H 1.55 Å, order 0.77"], "charge_on_the_first_reactants_atoms_e": -0.15, "spin_on_them": 1.86, "structure_Å": "Ir 0.00 0.00 0.00; Cl 1.02 1.17 1.63; Cl -2.10 0.67 0.44; Cl 1.69 -1.41 -0.44; C -0.66 -0.38 -1.98; H 0.19 0.88 -1.25; H -1.43 0.31 -2.35; H -1.12 -1.34 -1.70; H 0.14 -0.55 -2.71"}]}], "rates": {"whole_spin": "triplet", "°C": [100, 200, 300, 400], "log10_rate_constant_cm3_per_molecule_and_s": {"ωB97M-V": [-18.2, -17.0, -16.2, -15.6], "PBE0-D3(BJ)": [-16.3, -15.6, -15.1, -14.6], "r²SCAN-D4": [-15.0, -14.5, -14.2, -13.9], "CCSD(T)": [-17.3, -16.3, -15.6, -15.1], "range": [3.2, 2.5, 2.0, 1.7]}, "ωB97M-V_log10_chance_per_collision": [-8.9, -7.8, -7.1, -6.5], "ωB97M-V_limited_at_300_°C_by": "a saddle", "ωB97M-V_tunnelling_factor_at_the_highest_saddle": [1.4, 1.2, 1.2, 1.1]}, "doubts": ["A single product has to lose its energy in collisions, so at a reactor's low pressure the rate can be far lower, or the product may fall apart in another way.", "An open 5d shell has strong spin–orbit coupling, which is left out, and can move these energies by tens of kJ/mol.", "Some of these results are doubtful; see the notes after them."], "notes_on_the_results": {"doubts": ["In ωB97X-D3(BJ) IrH(CH3)Cl3 has a singlet form at least 27 kJ/mol lower, in which a new C–H bond has formed, so it may not last.", "The triplet saddle didn't converge in PW6B95-D3(BJ).", "In DFT the triplet path stops at an intermediate, and the rest of the way wasn't followed, so a higher saddle may have been missed.", "The rate is the triplet path's, which the products in their lowest spins can reach only by a change of spin. That crossing wasn't calculated, and can make it far slower, unless they can first form in that spin at little cost."]}, "run_times": ["search over shapes, conformers and spins, with the learned potential OrbMol-v2, 3 runs (4 to 9 atoms): 9 to 53 s each on 4 vCPUs (AMD EPYC, Intel Xeon).", "ωB97X-D3(BJ) relaxations and vibrations, and single points in four functionals, in PySCF (4 atoms): 2,136 s on 16 vCPUs (AMD EPYC).", "ωB97X-D3(BJ) relaxations and vibrations, and single points in four functionals, in PySCF (5 atoms): 15 s on 4 vCPUs (AMD EPYC).", "ωB97X-D3(BJ) relaxations and vibrations, and single points in four functionals, in PySCF (9 atoms): 1,434 s on 8 vCPUs (AMD EPYC).", "search for a reaction's path, with the learned potential OrbMol-v2, 4 runs (9 atoms): 104 to 256 s each on 16 vCPUs (AMD EPYC, Intel Xeon).", "ωB97X-D3(BJ) saddle search and vibrations, and single points in four functionals, in PySCF, 3 runs (9 atoms): 2,147 to 8,000 s each on 8 vCPUs (Intel Xeon).", "CCSD(T) in a triple-zeta basis, and MP2 in that and a quadruple-zeta one, in PySCF, 2 runs (9 atoms): 872 to 5,919 s each on 16 vCPUs (AMD EPYC).", "CCSD(T) in a triple-zeta basis, and MP2 in that and a quadruple-zeta one, in PySCF (4 atoms): 628 s on 8 vCPUs (AMD EPYC).", "CCSD(T) in a triple-zeta basis, and MP2 in that and a quadruple-zeta one, in PySCF (5 atoms): 7 s on 4 vCPUs (AMD EPYC)."]}